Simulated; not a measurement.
{"formula": "Ag6SiO4(SeO4)", "space_group": "I4_1/amd", "property": "dielectric response", "method": {"name": "r²SCAN perturbation theory, at 0 K", "program": "dft", "known_error": "In our tests against measurements, in r²SCAN, electronic permittivities were typically 5% off (81 crystals)."}, "notes": ["HSE06, or a U, can also open a gap in a crystal that is really a metal, and an insulator's response then doesn't apply to it.", "The remaining notes are on the crystal's structure and ground state.", "r²SCAN puts Cu's and Ag's filled d levels too high, so such a compound's gap is typically 0.8 to 1.5 eV too narrow, and can close."], "caution": "Some of these results are doubtful; see the notes after them.", "values": {"static_permittivity": null, "electronic_permittivity": null, "ionic_permittivity": null, "refractive_index": null, "principal_refractive_indices": null, "birefringence": null, "reflectance_below_the_gap": null, "electronic_polarisability_Å3_per_formula_unit": null, "static_permittivity_tensor": null, "electronic_permittivity_tensor": null, "born_charges_e": null, "infrared_active_frequencies_cm-1": null, "permittivity_that_each_adds": null, "other_optical_frequencies_cm-1": null, "highest_polar_longitudinal_frequency_cm-1": null}, "structure": {"origin_choice": 2, "cell": {"a": 7.024, "c": 18.122}, "sites": [["Ag", "8e", 0, 0.25, 0.111], ["Ag", "16f", 0.2022, 0, 0], ["Si", "4a", 0, 0.75, 0.125], ["Se", "4b", 0, 0.25, 0.375], ["O", "16h", 0, 0.057, 0.4268], ["O", "16h", 0, 0.0577, 0.8231]], "relaxed_in": "r²SCAN", "starting_structure": "a guess, made by putting other elements into another crystal's structure, and relaxing or resizing it with learned potentials"}, "ground_state": {"method": "r²SCAN", "program": "dft", "energy_above_hull_meV_per_atom": 0, "magnetic_order": "none"}, "notes_on_the_results": {"notes": ["No permittivity is given. In r²SCAN the crystal has no gap, so it screens a steady field completely.", "The crystal has no gap in r²SCAN, and a separate run found one of 0.81 eV in HSE06."]}}